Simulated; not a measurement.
{"formula": "Ba4RhIr2O10", "space_group": "Cmc2_1", "property": "Bader charges", "method": {"name": "r²SCAN, with Bader's analysis of the density", "program": "our DFT code", "known_error": "In our tests on over 100 crystals, our DFT code's and VASP's mean charges of an element differed by 0.01 e in the median, and by about 0.3 e at most, in perchlorates, where our DFT code's match a calculation with all the electrons."}, "notes": ["Sites are numbered by element in the order of the structure's list, and are given only where an element's atoms differ by 0.05 e or more.", "A Bader charge is not an oxidation state: in a salt it's usually smaller, and in an alloy it also counts how the atoms share the space.", "Our own script averages the atoms' charges, and gives any maximum of the density on a bond between two like atoms of a non-metal or metalloid to those atoms.", "The values leave out spin–orbit coupling.", "The remaining notes are on the crystal's structure and ground state.", "The ground state's band edges weren't searched for again with spin–orbit coupling, so its gap with that may be too wide. The ground state's two gaps alone don't show whether spin–orbit coupling has inverted the bands.", "The magnetic orders were compared without spin–orbit coupling, which is strong on Ir, and can change which is lowest.", "r²SCAN can choose the wrong magnetic order, or give one to a crystal that really has none."], "caution": "The crystal's structure or ground state is in some doubt; see the notes after the results.", "values": {"mean_charges_e": {"Ba": 1.61, "Rh": 1.43, "Ir": 1.69, "O": -1.12}, "charges_of_unlike_sites_e": {"Ir1": 1.8, "Ir2": 1.58, "O1": -1.18, "O2": -1.14, "O3": -1.14, "O4": -1.19, "O5": -1.09, "O6": -1.09, "O7": -1.11}, "mean_basin_volumes_Å3": {"Ba": 22.7, "Rh": 11.0, "Ir": 11.5, "O": 12.8}}, "structure": {"cell": {"a": 5.778, "b": 13.245, "c": 13.234}, "sites": [["Ba", "4a", 0, 0.0051, 0], ["Ba", "4a", 0, 0.2113, 0.2392], ["Ba", "4a", 0, 0.2894, 0.5194], ["Ba", "4a", 0, 0.4917, 0.7603], ["Rh", "4a", 0, 0.3724, 0.03], ["Ir", "4a", 0, 0.13, 0.7329], ["Ir", "4a", 0, 0.2495, 0.8807], ["O", "4a", 0, 0.0173, 0.2208], ["O", "4a", 0, 0.2106, 0.0275], ["O", "4a", 0, 0.2896, 0.7319], ["O", "4a", 0, 0.4795, 0.5421], ["O", "8b", 0.229, 0.1365, 0.848], ["O", "8b", 0.2286, 0.3602, 0.9136], ["O", "8b", 0.2456, 0.1427, 0.6329]], "relaxed_in": "r²SCAN", "starting_structure": "a guess, made by putting other elements into another crystal's structure, and relaxing or resizing it with learned potentials"}, "ground_state": {"method": "r²SCAN", "program": "our DFT code", "energy_above_hull_meV_per_atom": 0, "magnetic_order": "ferromagnetic", "kind_of_order_is_decided_in_this_method": false}, "notes_on_the_results": {"notes": ["The remaining notes are on the crystal's structure and ground state.", "The crystal's relaxation began in space group Cc with 34 atoms in the primitive cell, and ended within 0.03 Å of the higher symmetry of space group Cmc2_1.", "The magnetic order is undecided, since the lowest states are too close to rank with confidence.", "Without a U, the gap in r²SCAN of a compound with moments on an open d shell can be several times too narrow."]}, "run_times": {"this_property": ["Our DFT code, r²SCAN single point with Bader charges (34 atoms, 80 k-points, spin-polarised): 2.5 min on 16 vCPUs (AMD EPYC)."]}}